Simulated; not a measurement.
{"property": "how strain changes a point defect's energies", "host": "crystalline InGaZnO4 with Ga and Zn ordered", "formula": "InGaZnO4", "defect": "a vacancy of Zn", "symbol": "v_Zn", "method": "Plane-wave PAW DFT, in a supercell of 168 sites with one k-point away from Γ, Gaussian smearing of 0.01 eV and no symmetry, at 0 K and without vibrations, dispersion or spin–orbit coupling. Each charge starts from its own lowest site, structure and spin, which a search of many sites, rebonded shapes and random moves had found in r²SCAN and HSE06, without strain and with an older build. HSE06 relaxed the atoms to 0.005 eV/Å without strain, and to 0.01 at each strain of the series. DD-r²SCAN and r²SCAN each moved the atoms again, without strain. Each method has its own lattice and elastic constants, and its cutoff's middle is 510 eV in HSE06, 570 eV in DD-r²SCAN and 570 eV in r²SCAN. DD-r²SCAN is a dielectric-dependent global hybrid on r²SCAN, whose 24.7% of exact exchange is the inverse of r²SCAN's optical permittivity. Each relaxed cell was searched for lower electronic states. A strained one starts from the unstrained structure and magnetic order, so another form may come lower under strain. Dipoles come from the stress less the perfect supercell's, averaged over the defect's own symmetry. Charged formation energies have Kumagai and Oba's correction, with r²SCAN's static permittivity and its slope in the strain. Their dipoles take the band edge's own slope, in place of the program's estimated offset.", "known_error": "Against measurements, and as a share of their mean size, HSE06 missed the volumes of 12 dopants in Si, Ge, GaAs and diamond by 20% on average, the pressure shifts of 16 levels in Si, Ge, GaAs and InP by 19%, and the traceless dipoles of 6 defects in Si and diamond by 26%, with every clear sign right. Most of those levels' shifts are largely the band's own. No other host was checked, and so no oxide or nitride.", "definitions": "Strain and stress are positive in tension. The conventional cell's a lies along x and its b in the plane of x and y, and tensors are listed as xx, yy, zz, yz, xz and xy. The elastic dipole is minus the formation energy's slope in the strain, with the atoms' chemical potentials fixed. The relaxation volume is that energy's slope in the pressure, where 1 Å³ is 6.24 meV/GPa. It's the crystal's change of volume at a fixed number of sites. An atom's listed neighbours are only its nearest, and may leave out bonds that are over about a tenth longer. So these volumes and the series leave out the new site that a vacancy's atom may take elsewhere, which its formation volume and enthalpy would include. A charged defect's values depend on where its electrons go, and have the Fermi level tied to the valence band's top unless they name the conduction band. Where a strain splits either edge, dipoles and slopes take its mean, while the series takes the highest valence state and the lowest conduction one. Under biaxial strain the crystal is a film on the named plane with a free face, and under uniaxial stress a bar along the named direction with free sides, both by linear elasticity. The values hold only for the printed form and its copies under the host's symmetry. Any form on an unlike site or along an unlike bond wasn't strained, though it can lie close in energy and have slopes of the other sign.", "notes": ["By the search it can also take the charge +1, at which it wasn't strained."], "host_crystal": {"space_group": "P2/m", "a_b_c_Å": {"HSE06": [5.751, 3.292, 8.862], "DD-r²SCAN": [5.718, 3.272, 8.774], "r²SCAN": [5.758, 3.296, 8.828]}, "β_in_HSE06_degrees": 103.1, "volume_per_atom_Å3": {"HSE06": 11.67, "DD-r²SCAN": 11.42, "r²SCAN": 11.65}, "bulk_modulus_GPa": {"HSE06": 171, "DD-r²SCAN": 189, "r²SCAN": 176}, "elastic_constants_in_HSE06_GPa": {"C11": 278, "C12": 146, "C13": 133, "C15": 8, "C22": 283, "C23": 132, "C25": -10, "C33": 206, "C35": 2, "C44": 73, "C46": -11, "C55": 71, "C66": 66}, "band_gap_eV": {"HSE06": 3.03, "DD-r²SCAN": 4.2, "r²SCAN": 1.79}, "gap_under_pressure_meV_per_GPa": {"HSE06": 23.1, "DD-r²SCAN": 23.0, "r²SCAN": 19.7}, "dipole_to_add_per_unit_charge_for_the_conduction_band_in_HSE06_eV": [6.1, 8.3, 1.0, 0.0, 0.0, 0.0]}, "states": [{"charge": -2, "net_spin_μB": 0, "structure_in_HSE06": {"point_group_within_0.1_Å": "m", "in_words": "A site of Zn, which in the perfect crystal has 5 neighbours at a mean 2.06 Å, is empty, with 4 O at 2.05 to 2.16 Å and 1 O at 2.57 Å from its middle.", "nearest_atoms_Å": ["O 0.05 0.00 -2.05", "O -1.09 -1.75 0.49", "O -1.09 1.76 0.50", "O 2.13 0.01 0.37", "O -0.13 0.00 2.57"]}, "elastic_dipole_eV": {"HSE06": [2.8, 4.8, -5.5, 0.0, -1.0, 0.0], "DD-r²SCAN": [2.3, 4.4, -6.7, 0.0, -0.9, 0.0], "r²SCAN": [1.0, 2.9, -7.8, 0.0, -0.4, 0.0]}, "relaxation_volume_Å3": {"HSE06": -1.0, "DD-r²SCAN": -1.4, "r²SCAN": -2.4}, "relaxation_volume_with_the_Fermi_level_at_the_conduction_band_Å3": {"HSE06": -8.4, "DD-r²SCAN": -8.7, "r²SCAN": -8.8}, "slopes_of_the_formation_energy": {"meV_per_%_of_biaxial_strain": {"(0 0 1)": {"HSE06": -146, "DD-r²SCAN": -149, "r²SCAN": -134}}, "meV_per_%_of_strain_under_uniaxial_stress": {"[1 0 0]": {"HSE06": -39, "DD-r²SCAN": -36, "r²SCAN": -33}}}}], "agreement_of_the_methods": "Each of the defect's volumes and slopes has 3 methods. Of the 4 that aren't close to zero, they agree on every sign, and their range is a median 13% of the largest size.", "series_in_HSE06": {"hydrostatic_pressure": {"volume_change_%": [-1.5, 0.0, 1.5], "pressure_GPa": [2.68, 0.0, -2.45], "band_gap_eV": [3.092, 3.032, 2.974], "charge_-2": {"change_in_formation_energy_meV": [-33, 0, 6], "mean_distance_from_an_empty_site_of_Zn_to_its_neighbours_Å": [2.174, 2.205, 2.238]}}, "biaxial_strain_on_(0 0 1)": {"strain_%": [-2.0, -1.0, 0.0, 1.0, 2.0], "stress_GPa": [-5.47, -2.64, 0.0, 2.47, 4.77], "volume_change_per_unit_strain": 0.71, "band_gap_eV": [3.303, 3.166, 3.032, 2.904, 2.783], "rise_of_the_valence_top_beyond_its_mean_slope_meV": [0, 0, 0, -1, -5], "charge_-2": {"change_in_formation_energy_meV": [249, 138, 0, -157, -325], "mean_distance_from_an_empty_site_of_Zn_to_its_neighbours_Å": [2.191, 2.198, 2.205, 2.213, 2.221]}}, "uniaxial_stress_along_[1 0 0]": {"strain_%": [-1.0, 0.0, 1.0], "stress_GPa": [-1.73, 0.0, 1.7], "volume_change_per_unit_strain": 0.24, "band_gap_eV": [3.063, 3.032, 3.002], "charge_-2": {"change_in_formation_energy_meV": [38, 0, -40], "mean_distance_from_an_empty_site_of_Zn_to_its_neighbours_Å": [2.202, 2.205, 2.209]}}}, "run_times": ["HSE06 relaxation and search for lower states of the perfect supercell, in the DFT code (168 atoms): 39 s on one H100.", "HSE06 relaxation and search for lower states, in the DFT code (167 atoms): 43 s on one H200.", "HSE06 relaxations and searches for lower states under strain of the perfect supercell, in the DFT code, 3 runs (168 atoms): 62 to 110 s each on one H200.", "HSE06 relaxations and searches for lower states under strain, in the DFT code (167 atoms): 213 s on one H200.", "DD-r²SCAN relaxation and search for lower states of the perfect supercell, in the DFT code (168 atoms): 48 s on one H200.", "DD-r²SCAN relaxation and search for lower states, in the DFT code (167 atoms): 48 s on one H200.", "r²SCAN relaxation and search for lower states of the perfect supercell, in the DFT code (168 atoms): 88 s on 16 vCPUs (AMD EPYC).", "r²SCAN relaxation and search for lower states, in the DFT code (167 atoms): 87 s on 16 vCPUs (AMD EPYC)."]}